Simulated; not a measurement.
{"formula": "Au2F5", "space_group": "P-1", "property": "Bader charges", "method": {"name": "r²SCAN, with Bader's analysis of the density", "program": "our DFT code", "known_error": "In our tests on over 100 crystals, our DFT code's and VASP's mean charges of an element differed by 0.01 e in the median, and by about 0.3 e at most, in perchlorates, where our DFT code's match a calculation with all the electrons."}, "notes": ["Sites are numbered by element in the order of the structure's list, and are given only where an element's atoms differ by 0.05 e or more.", "A Bader charge is not an oxidation state: in a salt it's usually smaller, and in an alloy it also counts how the atoms share the space.", "Our own script averages the atoms' charges, and gives any maximum of the density on a bond between two like atoms of a non-metal or metalloid to those atoms.", "The values leave out spin–orbit coupling.", "The remaining notes are on the crystal's structure and ground state.", "r²SCAN can choose the wrong magnetic order, or give one to a crystal that really has none."], "caution": "The crystal's structure or ground state is in some doubt; see the notes after the results.", "structure": {"cell": {"a": 5.16, "b": 7.673, "c": 11.523, "alpha": 91.6, "beta": 91.29, "gamma": 68.69}, "sites": [["Au", "1a", 0, 0, 0], ["Au", "1b", 0, 0, 0.5], ["Au", "1c", 0, 0.5, 0], ["Au", "1g", 0, 0.5, 0.5], ["Au", "2i", 0.4301, 0.2298, 0.2304], ["Au", "2i", 0.4468, 0.7437, 0.2521], ["F", "2i", 0.032, 0.8237, 0.8732], ["F", "2i", 0.1095, 0.7434, 0.5568], ["F", "2i", 0.0685, 0.8957, 0.341], ["F", "2i", 0.1865, 0.7847, 0.099], ["F", "2i", 0.2083, 0.412, 0.8447], ["F", "2i", 0.3233, 0.3207, 0.5947], ["F", "2i", 0.311, 0.4577, 0.3243], ["F", "2i", 0.385, 0.3808, 0.0896], ["F", "2i", 0.5264, 0.9168, 0.6337], ["F", "2i", 0.4515, 0.996, 0.8646]], "relaxed_in": "r²SCAN", "starting_structure": "a guess, made by putting other elements into another crystal's structure, and relaxing or resizing it with learned potentials"}, "values": {"mean_charges_e": {"Au": 1.42, "F": -0.57}, "charges_of_unlike_sites_e": {"Au1": 1.56, "Au2": 1.54, "Au3": 1.27, "Au4": 1.3, "Au5": 1.55, "Au6": 1.29}, "mean_basin_volumes_Å3": {"Au": 18.1, "F": 13.9}}, "ground_state": {"method": "r²SCAN", "program": "our DFT code", "energy_above_hull_meV_per_atom": 21, "magnetic_order": "ferrimagnetic"}, "notes_on_the_results": {"notes": ["The remaining notes are on the crystal's structure and ground state.", "The crystal's relaxation moved far from the starting structure.", "Its opposed Au moments are equal, as in an antiferromagnet, and it counts as ferrimagnetic only because no symmetry relates their sites.", "Without a U, the gap in r²SCAN of a compound with moments on an open d shell can be several times too narrow."]}, "run_times": {"this_property": ["Our DFT code, r²SCAN single point with Bader charges (28 atoms, 112 k-points, spin-polarised): 2.1 min on 16 vCPUs (AMD EPYC)."]}}